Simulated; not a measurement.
{"material": "Pnma SnS(100) on Ia-3 Gd₂O₃(110)", "family": "junctions of semiconductors and insulators", "design": {"substrate": "Gd2O3", "film": "SnS", "fit": 1}, "method": "One abrupt interface between two stoichiometric slabs in vacuum, at 0 K, with the film strained to the substrate. Indices are on the axes of each space group's standard setting. Each crystal was relaxed beforehand in r²SCAN+rVV10 in VASP. The learned potential PET-MAD ranked its faces and endings, and with D3 chose the arrangement, and but for magnetic metals and some other magnets set the film's thinning and inner displacements and each slab's far face, which DFT holds as they are. r²SCAN+rVV10 in our DFT code (PAW, 480 eV, dipole correction) relaxed up to 6 Å on each side of the interface, and the same atoms of each slab alone, for up to three pairs of endings. The values are those of the pair with the highest work of separation less the cost of its two cuts, which is the potential's less what the bare slabs gain in DFT. Band edges are those of the unstrained bulk crystals in HSE06, plus any spin–orbit shift from r²SCAN in VASP, lined up by the atoms' potentials in each slab's middle, and followed to the interface along any field there.", "check_against_measurements": {"summary": "The valence offsets were compared with published measurements on 103 pairs, whatever face was measured, and the conduction offsets on 40, many of them derived from measured gaps. They were 0.91 and 0.93 eV off (root mean square). Half of the valence offsets were within 0.38 eV, but 19 missed by over 1 eV, and the worst by 3.9 eV. Sorted afterwards, those with a face that is said to be made neutral by a partly filled plane, or with a warning of a field, did no better than predicting no change, and those with a gap of over 6 eV were about 1.2 eV off. The work and the dipole are unchecked. About a fifth of the library was added after this comparison: most of its magnets, ordered alloys and semimetals, every crystal of over 24 atoms, and those with Pr, Nd or a noble gas.", "properties": {"valence offset": {"bar": "missed, with a mean error in a change of 0.92 eV, against a bar of 0.35 and 1.76 for predicting no change", "least_change_taken_as_resolved": "0.95 eV"}, "conduction offset": {"bar": "missed, with a mean error in a change of 0.70 eV, against a bar of 0.35 and 1.42 for predicting no change", "least_change_taken_as_resolved": "0.95 eV"}}}, "known_limit": "Where our DFT code holds a lanthanide's 4f shell in the core, it uses pslibrary's PAW files with an added f projector. That projector was set by agreement with VASP, so a repeat in VASP isn't wholly independent.", "warnings": ["The 4f electrons of Gd are held in the core, as for a trivalent atom, by pslibrary's PAW files with an added f projector that was set by agreement with VASP.", "Only those faces of Gd₂O₃ that have small cells were tried, so it may have one of lower energy.", "Nothing tests how far the two crystals would react in time, or whether this interface could be grown. Other faces, endings or oxygen contents can give very different values."], "caution": "Some of these results are doubtful; see the notes after them.", "substrate": {"formula": "Gd2O3", "space_group": "Ia-3", "lattice_lengths_A": [10.717, 10.717, 10.717], "face": "(110)", "cells_in_the_ending": 1, "outer_planes_before_relaxing": "GdO₃, Gd₃O₂ at 0.4 Å, O at 0.6 Å, Gd₃O₃ at 2.1 Å", "on_the_relaxed_bare_face": "each element's outermost atom lies at a depth of 0.0 Å for O and 0.2 Å for Gd", "hse06_gap_eV": 5.39, "r2scan_rvv10_gap_without_spin_orbit_coupling_eV": 4.34, "spin_orbit_coupling_included": true, "bare_ionisation_energy_eV": 5.9, "bare_electron_affinity_eV": 0.5}, "film": {"formula": "SnS", "space_group": "Pnma", "lattice_lengths_A": [11.164, 3.962, 4.426], "face": "(100)", "cells_in_the_ending": 1, "outer_planes_before_relaxing": "Sn, S at 0.3 Å, S at 2.6 Å, Sn at 2.9 Å", "on_the_relaxed_bare_face": "each element's outermost atom lies at a depth of 0.0 Å for Sn and 0.4 Å for S", "note": "The lattice lengths are the unstrained crystal's, and the bare levels the strained film's.", "hse06_gap_eV": 1.23, "r2scan_rvv10_gap_without_spin_orbit_coupling_eV": 1.05, "spin_orbit_coupling_included": true, "bare_ionisation_energy_eV": 4.79, "bare_electron_affinity_eV": 3.56}, "fit": "9 cells of SnS(100) on 2 of Gd₂O₃(110), with [021] along [1-1-1], in 162.4 Å² and 344 atoms; the film is strained by +4.2% and −1.2% in the plane and −0.9% along its normal", "values": {"valence_offset_eV": 2.34, "conduction_offset_eV": -1.82, "work_of_separation_J_per_m2": 0.69, "shortest_distance_across_A": 2.12, "interface_dipole_eV": 1.23, "alignment": "straddling (type I), with the lower conduction edge in SnS and the higher valence edge in SnS"}, "standard_errors": {"valence_offset_eV": 0.02, "conduction_offset_eV": 0.02, "interface_dipole_eV": 0.09, "shortest_distance_across_A": 0.03}, "definitions": {"valence_offset_eV": "The film's valence edge less the substrate's.", "conduction_offset_eV": "The film's conduction edge less the substrate's.", "work_of_separation_J_per_m2": "The energy to part the interface into two relaxed slabs, with the film still strained.", "shortest_distance_across_A": "The shortest distance between an atom of the substrate and one of the film.", "interface_dipole_eV": "How far joining raises the film's levels against the substrate's, from where a common vacuum level puts them.", "standard_errors": "Rough allowances for tied endings, a field in a slab, charge in r²SCAN's bands or a semimetal's gap on the k-mesh. They aren't statistical, and leave out the method's own error."}, "search": ["the learned potential PET-MAD, with D3's dispersion, relaxed 32 placings of 2 pairs of endings, and has a work of separation of 0.72 J/m² for this one", "Gd₂O₃ ends, before relaxing and in one cell of its face, in GdO₃, Gd₃O₂ at 0.4 Å, O at 0.6 Å, Gd₃O₃ at 2.1 Å", "SnS ends, before relaxing and in one cell of its face, in Sn, S at 0.3 Å, S at 2.6 Å, Sn at 2.9 Å", "the potential has no spin, and was given Y in place of Gd"], "other_endings": ["in the same DFT with Gd₂O₃ ending in Gd₃O₃, GdO₃ at 0.4 Å, GdO₃ at 1.9 Å, Gd₃O₂ at 2.2 Å, which ranks 0.00 J/m² behind: valence offset +2.31 eV, conduction offset −1.86 eV, dipole +1.41 eV and work of separation 0.68 J/m², with a bare ionisation energy of 5.69 eV for Gd₂O₃ and Sn–O nearest across (its joined cell's furthest atom, of Sn, moved 0.85 Å)", "another pair of endings ties with the first, in this ranking or in the potential's alone, so its values could have come first"], "bonding": "shortest distance across 2.12 Å (Sn–O, the film's atom first); contacts within 1.17 times their covalent radii and 0.7 Å of both atoms' shortest: Sn–O 3.1 per nm² at 2.12–2.37 Å, S–Gd 4.3 per nm² at 2.91–3.19 Å, Sn–Gd 3.1 per nm² at 3.12–3.44 Å", "structure": {"cell_A": [[9.281, 0.0, 0.0], [3.094, 17.5, 0.0], [0.0, 0.0, 53.76]], "symbols": "Gd O O O Gd Gd O O O Gd O Gd O O Gd Gd O O Gd O Gd O O O Gd Gd O O O Gd O Gd O O Gd Gd O O Gd O Gd O O O Gd Gd O O O Gd O Gd O O Gd Gd O O Gd O Gd O O O Gd Gd O O O Gd O Gd O O Gd Gd O O Gd O Gd O O O Gd Gd O O O Gd O Gd O O Gd Gd O O Gd O Gd O O O Gd Gd O O O Gd O Gd O O Gd Gd O O Gd O Gd O O O Gd Gd O O O Gd O Gd O O Gd Gd O O Gd O Gd O O O Gd Gd O O O Gd O Gd O O Gd Gd O O Gd O Gd O O O Gd Gd O O O Gd O Gd O O Gd Gd O O Gd O Gd O O O Gd Gd O O O Gd O Gd O O Gd Gd O O Gd O Sn S S Sn Sn S S Sn Sn S S Sn Sn S S Sn Sn S S Sn Sn S S Sn Sn S S Sn Sn S S Sn Sn S S Sn Sn S S Sn Sn S S Sn Sn S S Sn Sn S S Sn Sn S S Sn Sn S S Sn Sn S S Sn Sn S S Sn Sn S S Sn Sn S S Sn Sn S S Sn Sn S S Sn Sn S S Sn Sn S S Sn Sn S S Sn Sn S S Sn Sn S S Sn Sn S S Sn Sn S S Sn Sn S S Sn Sn S S Sn Sn S S Sn Sn S S Sn Sn S S Sn Sn S S Sn Sn S S Sn Sn S S Sn", "substrate_atoms": 200, "positions_from_the_learned_potential_A": [[1.77, 5.19, 7.44], [5.5, 8.12, 7.41], [5.23, 0.87, 7.37], [3.97, 5.2, 7.49], [4.45, 2.97, 7.63], [7.5, 7.34, 7.64], [6.57, 3.3, 7.77], [2.1, 3.13, 7.71], [8.86, 5.6, 7.6], [7.39, 1.2, 7.79], [8.52, 8.65, 8.97], [4.45, 6.7, 8.99], [2.08, 6.52, 9.11], [8.79, 2.3, 9.26], [7.77, 4.33, 9.22], [7.7, 17.49, 9.29], [6.69, 6.4, 9.4], [4.06, 2.18, 9.63], [1.71, 2.02, 9.57], [6.86, 0.11, 9.63], [7.95, 7.49, 10.99], [6.68, 3.29, 11.03], [4.11, 5.67, 11.01], [8.81, 5.33, 11.12], [1.74, 5.74, 11.21], [7.92, 1.39, 11.2], [2.07, 3.52, 11.27], [10.11, 7.92, 11.35], [0.86, 0.79, 11.37], [4.46, 3.44, 11.43], [3.95, 8.74, 12.72], [7.54, 4.51, 12.8], [6.93, 6.8, 12.81], [3.83, 1.87, 12.94], [4.64, 6.56, 13.04], [1.55, 2.19, 13.04], [8.54, 2.5, 13.13], [2.35, 6.32, 13.26], [1.74, 8.61, 13.27], [5.33, 4.38, 13.36], [7.93, 0.96, 14.69], [2.24, 3.55, 14.76], [8.43, 5.19, 14.78], [1.01, 0.88, 14.86], [7.54, 7.38, 14.93], [4.45, 3.01, 14.93], [9.77, 7.81, 15.0], [5.18, 7.49, 15.08], [5.7, 1.11, 15.1], [1.35, 5.61, 15.17], [5.45, 4.3, 16.51], [1.35, 2.32, 16.59], [8.27, 2.14, 16.6], [2.6, 6.7, 16.73], [4.64, 0.0, 16.83], [7.73, 4.38, 16.83], [3.58, 2.05, 16.92], [7.2, 6.61, 17.05], [4.83, 6.43, 17.06], [10.02, 4.45, 17.14], [4.83, 3.14, 18.48], [9.77, 7.64, 18.55], [1.01, 1.26, 18.57], [5.7, 0.94, 18.65], [7.93, 1.37, 18.72], [1.74, 5.74, 18.72], [5.18, 7.87, 18.79], [7.04, 3.56, 18.87], [3.95, 5.2, 18.89], [7.54, 7.79, 18.96], [0.84, 4.38, 20.26], [4.43, 0.13, 20.31], [3.8, 2.41, 20.33], [6.91, 6.24, 20.53], [1.56, 2.19, 20.56], [4.63, 6.57, 20.56], [2.36, 6.89, 20.63], [8.57, 1.97, 20.8], [7.95, 4.26, 20.79], [5.3, 17.49, 20.9], [1.76, 5.36, 22.21], [5.25, 7.93, 22.35], [5.42, 0.87, 22.17], [4.07, 5.25, 22.35], [4.47, 3.06, 22.42], [7.48, 7.36, 22.55], [6.75, 3.42, 22.56], [2.06, 3.11, 22.58], [8.8, 5.45, 22.67], [7.59, 1.26, 22.66], [8.55, 8.77, 23.88], [4.35, 6.75, 24.03], [2.12, 6.73, 23.85], [8.84, 2.27, 24.28], [7.78, 4.39, 24.23], [4.65, 0.03, 24.05], [6.47, 6.11, 24.24], [4.04, 2.17, 24.32], [1.87, 1.93, 24.4], [6.89, 0.21, 24.6], [7.96, 13.94, 7.44], [11.69, 16.87, 7.41], [2.13, 9.62, 7.37], [10.16, 13.95, 7.49], [10.63, 11.72, 7.63], [4.4, 16.09, 7.64], [3.48, 12.05, 7.77], [8.28, 11.88, 7.71], [5.77, 14.35, 7.6], [4.29, 9.95, 7.79], [5.42, 17.4, 8.97], [10.64, 15.45, 8.99], [8.27, 15.27, 9.11], [5.7, 11.05, 9.26], [4.68, 13.08, 9.22], [10.8, 8.74, 9.29], [3.59, 15.15, 9.4], [10.24, 10.93, 9.63], [7.89, 10.77, 9.57], [3.77, 8.86, 9.63], [4.85, 16.24, 10.99], [3.59, 12.04, 11.03], [10.3, 14.42, 11.01], [5.71, 14.08, 11.12], [7.93, 14.49, 11.21], [4.83, 10.14, 11.2], [8.26, 12.27, 11.27], [7.02, 16.67, 11.35], [7.05, 9.54, 11.37], [10.64, 12.19, 11.43], [10.14, 17.49, 12.72], [4.45, 13.26, 12.8], [3.83, 15.55, 12.81], [10.02, 10.62, 12.94], [10.83, 15.31, 13.04], [7.73, 10.94, 13.04], [5.45, 11.25, 13.13], [8.54, 15.07, 13.26], [7.93, 17.36, 13.27], [11.52, 13.13, 13.36], [4.83, 9.71, 14.69], [8.43, 12.3, 14.76], [5.33, 13.94, 14.78], [7.2, 9.63, 14.86], [4.45, 16.13, 14.93], [10.63, 11.76, 14.93], [6.68, 16.56, 15.0], [11.36, 16.24, 15.08], [2.6, 9.86, 15.1], [7.54, 14.36, 15.17], [2.35, 13.05, 16.51], [7.54, 11.07, 16.59], [5.18, 10.89, 16.6], [8.79, 15.45, 16.73], [10.83, 8.75, 16.83], [4.64, 13.13, 16.83], [9.77, 10.8, 16.92], [4.1, 15.36, 17.05], [11.02, 15.18, 17.06], [6.93, 13.2, 17.14], [11.02, 11.89, 18.48], [6.68, 16.39, 18.55], [7.2, 10.02, 18.57], [2.6, 9.69, 18.65], [4.83, 10.12, 18.72], [7.93, 14.49, 18.72], [11.36, 16.62, 18.79], [3.95, 12.31, 18.87], [10.14, 13.95, 18.89], [4.45, 16.54, 18.96], [7.04, 13.13, 20.25], [10.6, 8.88, 20.34], [10.0, 11.15, 20.3], [3.83, 14.99, 20.51], [7.73, 10.93, 20.54], [10.83, 15.32, 20.57], [8.56, 15.64, 20.63], [5.44, 10.71, 20.8], [4.87, 12.99, 20.78], [8.37, 8.74, 20.9], [7.98, 14.12, 22.21], [11.51, 16.66, 22.36], [2.21, 9.62, 22.28], [10.33, 14.02, 22.35], [10.67, 11.82, 22.35], [4.44, 16.09, 22.5], [3.62, 12.2, 22.56], [8.34, 11.89, 22.48], [5.74, 14.2, 22.64], [4.44, 9.99, 22.7], [5.48, 17.42, 23.89], [10.59, 15.52, 24.08], [8.41, 15.49, 23.82], [5.81, 11.11, 24.01], [4.79, 13.04, 24.21], [10.75, 8.77, 24.21], [3.52, 14.96, 24.39], [10.24, 11.1, 24.39], [7.95, 10.8, 24.27], [3.72, 8.91, 24.65], [1.41, 1.54, 46.39], [3.99, 1.01, 46.02], [1.08, 1.98, 43.84], [4.33, 0.55, 43.48], [2.02, 0.6, 40.85], [8.38, 16.68, 40.5], [2.36, 0.15, 38.27], [8.04, 17.13, 37.91], [1.47, 1.5, 35.32], [4.06, 0.98, 34.97], [1.13, 1.95, 32.73], [4.39, 0.53, 32.39], [1.7, 0.8, 29.8], [8.18, 16.77, 29.5], [1.92, 0.56, 27.15], [7.51, 17.29, 27.14], [3.47, 13.2, 46.39], [6.05, 12.68, 46.02], [3.14, 13.65, 43.84], [6.4, 12.22, 43.48], [4.08, 12.27, 40.85], [7.35, 10.84, 40.5], [4.42, 11.82, 38.27], [7.0, 11.3, 37.91], [3.53, 13.17, 35.32], [6.12, 12.65, 34.97], [3.19, 13.62, 32.73], [6.46, 12.19, 32.39], [3.93, 12.5, 29.65], [7.44, 10.85, 29.57], [4.45, 12.18, 27.0], [6.78, 10.99, 27.13], [10.34, 17.09, 46.39], [3.64, 16.57, 46.02], [6.92, 0.03, 43.84], [3.99, 16.11, 43.48], [10.96, 16.16, 40.85], [4.94, 14.73, 40.5], [11.3, 15.71, 38.27], [4.6, 15.18, 37.91], [10.41, 17.06, 35.32], [3.71, 16.54, 34.97], [6.98, 0.01, 32.73], [4.05, 16.08, 32.39], [10.89, 16.24, 29.58], [4.74, 14.97, 29.49], [11.14, 15.91, 26.97], [4.32, 15.5, 26.43], [2.44, 7.37, 46.39], [5.02, 6.85, 46.02], [2.11, 7.81, 43.84], [5.37, 6.39, 43.48], [3.05, 6.44, 40.85], [6.32, 5.01, 40.5], [3.39, 5.98, 38.27], [5.97, 5.46, 37.91], [2.5, 7.33, 35.32], [5.09, 6.82, 34.97], [2.16, 7.79, 32.73], [5.42, 6.36, 32.39], [3.18, 6.57, 29.83], [6.33, 4.96, 29.56], [3.63, 6.12, 27.07], [6.15, 5.31, 27.01], [9.31, 11.26, 46.39], [2.61, 10.74, 46.02], [8.98, 11.7, 43.84], [2.96, 10.28, 43.48], [9.93, 10.32, 40.85], [3.91, 8.9, 40.5], [10.27, 9.87, 38.27], [3.57, 9.35, 37.91], [9.38, 11.22, 35.32], [2.68, 10.7, 34.97], [9.04, 11.67, 32.73], [3.02, 10.25, 32.39], [10.1, 10.43, 29.73], [4.06, 8.95, 29.66], [10.61, 9.94, 27.14], [4.03, 9.41, 26.7], [6.91, 15.15, 46.39], [9.49, 14.62, 46.02], [6.58, 15.59, 43.84], [9.83, 14.17, 43.48], [7.52, 14.21, 40.85], [10.78, 12.79, 40.5], [7.86, 13.76, 38.27], [10.44, 13.24, 37.91], [6.97, 15.11, 35.32], [9.55, 14.59, 34.97], [6.63, 15.56, 32.73], [9.89, 14.14, 32.39], [7.15, 14.44, 30.15], [10.72, 12.87, 29.34], [8.01, 12.98, 26.15], [10.56, 12.33, 26.12], [8.28, 5.43, 46.39], [1.58, 4.9, 46.02], [7.95, 5.87, 43.84], [1.93, 4.44, 43.48], [8.9, 4.49, 40.85], [2.88, 3.06, 40.5], [9.24, 4.04, 38.27], [2.54, 3.52, 37.91], [8.35, 5.39, 35.32], [1.65, 4.87, 34.97], [8.01, 5.84, 32.73], [1.99, 4.42, 32.39], [8.95, 4.47, 29.64], [2.76, 3.27, 29.45], [9.22, 4.41, 26.98], [2.7, 3.68, 26.95], [5.87, 9.32, 46.39], [8.46, 8.79, 46.02], [5.54, 9.76, 43.84], [8.8, 8.33, 43.48], [6.49, 8.38, 40.85], [9.75, 6.95, 40.5], [6.83, 7.93, 38.27], [9.41, 7.41, 37.91], [5.94, 9.28, 35.32], [8.52, 8.76, 34.97], [5.6, 9.73, 32.73], [8.86, 8.31, 32.39], [6.58, 8.34, 29.9], [9.89, 6.99, 29.43], [7.0, 7.68, 27.32], [9.49, 7.07, 26.89], [4.84, 3.48, 46.39], [7.43, 2.96, 46.02], [4.51, 3.92, 43.84], [7.77, 2.5, 43.48], [5.46, 2.55, 40.85], [8.72, 1.12, 40.5], [5.8, 2.09, 38.27], [8.38, 1.57, 37.91], [4.91, 3.44, 35.32], [7.49, 2.93, 34.97], [4.57, 3.9, 32.73], [7.83, 2.47, 32.39], [5.39, 2.54, 29.8], [8.49, 1.24, 29.55], [5.36, 2.16, 27.24], [7.94, 1.18, 26.16]], "relaxed_positions_A": [[1.77, 5.19, 7.44], [5.5, 8.12, 7.41], [5.23, 0.87, 7.37], [3.97, 5.2, 7.49], [4.45, 2.97, 7.63], [7.5, 7.34, 7.64], [6.57, 3.3, 7.77], [2.1, 3.13, 7.71], [8.86, 5.6, 7.6], [7.39, 1.2, 7.79], [8.52, 8.65, 8.97], [4.45, 6.7, 8.99], [2.08, 6.52, 9.11], [8.79, 2.3, 9.26], [7.77, 4.33, 9.22], [7.7, 17.49, 9.29], [6.69, 6.4, 9.4], [4.06, 2.18, 9.63], [1.71, 2.02, 9.57], [6.86, 0.11, 9.63], [7.95, 7.49, 10.99], [6.68, 3.29, 11.03], [4.11, 5.67, 11.01], [8.81, 5.33, 11.12], [1.74, 5.74, 11.21], [7.92, 1.39, 11.2], [2.07, 3.52, 11.27], [10.11, 7.92, 11.35], [0.86, 0.79, 11.37], [4.46, 3.44, 11.43], [3.95, 8.74, 12.72], [7.54, 4.51, 12.8], [6.93, 6.8, 12.81], [3.83, 1.87, 12.94], [4.64, 6.56, 13.04], [1.55, 2.19, 13.04], [8.54, 2.5, 13.13], [2.35, 6.32, 13.26], [1.74, 8.61, 13.27], [5.33, 4.38, 13.36], [7.93, 0.96, 14.69], [2.24, 3.55, 14.76], [8.43, 5.19, 14.78], [1.01, 0.88, 14.86], [7.54, 7.38, 14.93], [4.45, 3.01, 14.93], [9.77, 7.81, 15.0], [5.18, 7.49, 15.08], [5.7, 1.11, 15.1], [1.35, 5.61, 15.17], [5.45, 4.3, 16.51], [1.35, 2.32, 16.59], [8.27, 2.14, 16.6], [2.6, 6.7, 16.73], [4.64, 0.0, 16.83], [7.73, 4.38, 16.83], [3.58, 2.05, 16.92], [7.2, 6.61, 17.05], [4.83, 6.43, 17.06], [10.02, 4.45, 17.14], [4.83, 3.14, 18.48], [9.77, 7.64, 18.55], [1.01, 1.26, 18.57], [5.7, 0.94, 18.65], [7.93, 1.37, 18.72], [1.74, 5.74, 18.72], [5.18, 7.87, 18.79], [7.04, 3.56, 18.87], [3.95, 5.2, 18.89], [7.54, 7.79, 18.96], [0.83, 4.38, 20.29], [4.43, 0.14, 20.36], [3.82, 2.43, 20.38], [6.92, 6.25, 20.56], [1.55, 2.18, 20.61], [4.63, 6.58, 20.62], [2.36, 6.89, 20.67], [8.54, 1.95, 20.84], [7.93, 4.25, 20.85], [5.31, 17.49, 20.94], [1.76, 5.36, 22.27], [5.25, 7.91, 22.43], [5.4, 0.86, 22.28], [4.08, 5.27, 22.42], [4.47, 3.06, 22.5], [7.49, 7.36, 22.62], [6.75, 3.43, 22.66], [2.06, 3.11, 22.66], [8.79, 5.45, 22.73], [7.59, 1.25, 22.77], [8.54, 8.79, 23.96], [4.36, 6.74, 24.16], [2.1, 6.7, 23.97], [8.82, 2.27, 24.39], [7.8, 4.4, 24.35], [4.64, 0.04, 24.2], [6.5, 6.14, 24.34], [4.06, 2.23, 24.46], [1.87, 1.99, 24.56], [6.91, 0.2, 24.75], [7.96, 13.94, 7.44], [11.69, 16.87, 7.41], [2.13, 9.62, 7.37], [10.16, 13.95, 7.49], [10.63, 11.72, 7.63], [4.4, 16.09, 7.64], [3.48, 12.05, 7.77], [8.28, 11.88, 7.71], [5.77, 14.35, 7.6], [4.29, 9.95, 7.79], [5.42, 17.4, 8.97], [10.64, 15.45, 8.99], [8.27, 15.27, 9.11], [5.7, 11.05, 9.26], [4.68, 13.08, 9.22], [10.8, 8.74, 9.29], [3.59, 15.15, 9.4], [10.24, 10.93, 9.63], [7.89, 10.77, 9.57], [3.77, 8.86, 9.63], [4.85, 16.24, 10.99], [3.59, 12.04, 11.03], [10.3, 14.42, 11.01], [5.71, 14.08, 11.12], [7.93, 14.49, 11.21], [4.83, 10.14, 11.2], [8.26, 12.27, 11.27], [7.02, 16.67, 11.35], [7.05, 9.54, 11.37], [10.64, 12.19, 11.43], [10.14, 17.49, 12.72], [4.45, 13.26, 12.8], [3.83, 15.55, 12.81], [10.02, 10.62, 12.94], [10.83, 15.31, 13.04], [7.73, 10.94, 13.04], [5.45, 11.25, 13.13], [8.54, 15.07, 13.26], [7.93, 17.36, 13.27], [11.52, 13.13, 13.36], [4.83, 9.71, 14.69], [8.43, 12.3, 14.76], [5.33, 13.94, 14.78], [7.2, 9.63, 14.86], [4.45, 16.13, 14.93], [10.63, 11.76, 14.93], [6.68, 16.56, 15.0], [11.36, 16.24, 15.08], [2.6, 9.86, 15.1], [7.54, 14.36, 15.17], [2.35, 13.05, 16.51], [7.54, 11.07, 16.59], [5.18, 10.89, 16.6], [8.79, 15.45, 16.73], [10.83, 8.75, 16.83], [4.64, 13.13, 16.83], [9.77, 10.8, 16.92], [4.1, 15.36, 17.05], [11.02, 15.18, 17.06], [6.93, 13.2, 17.14], [11.02, 11.89, 18.48], [6.68, 16.39, 18.55], [7.2, 10.02, 18.57], [2.6, 9.69, 18.65], [4.83, 10.12, 18.72], [7.93, 14.49, 18.72], [11.36, 16.62, 18.79], [3.95, 12.31, 18.87], [10.14, 13.95, 18.89], [4.45, 16.54, 18.96], [7.02, 13.12, 20.28], [10.61, 8.88, 20.39], [10.01, 11.16, 20.35], [3.83, 15.0, 20.55], [7.72, 10.92, 20.6], [10.83, 15.33, 20.63], [8.55, 15.64, 20.67], [5.42, 10.69, 20.85], [4.85, 12.99, 20.85], [8.39, 8.74, 20.93], [7.97, 14.12, 22.28], [11.5, 16.65, 22.46], [2.2, 9.59, 22.38], [10.32, 14.03, 22.44], [10.66, 11.81, 22.44], [4.44, 16.1, 22.59], [3.62, 12.21, 22.65], [8.32, 11.88, 22.58], [5.72, 14.2, 22.72], [4.44, 9.99, 22.8], [5.46, 17.48, 23.98], [10.59, 15.51, 24.23], [8.39, 15.48, 23.92], [5.79, 11.11, 24.14], [4.76, 13.06, 24.34], [10.74, 8.77, 24.37], [3.56, 15.03, 24.53], [10.26, 11.13, 24.52], [7.95, 10.82, 24.44], [3.74, 8.91, 24.79], [1.43, 1.56, 46.55], [4.02, 1.04, 46.18], [1.1, 2.0, 43.99], [4.36, 0.58, 43.64], [2.05, 0.62, 41.0], [8.41, 16.7, 40.65], [2.39, 0.17, 38.42], [8.06, 17.15, 38.07], [1.5, 1.52, 35.47], [4.08, 1.0, 35.12], [1.16, 1.97, 32.89], [4.42, 0.55, 32.54], [1.76, 0.86, 29.95], [8.27, 16.75, 29.71], [2.02, 0.59, 27.3], [7.59, 17.23, 27.35], [3.5, 13.23, 46.55], [6.08, 12.7, 46.18], [3.17, 13.67, 43.99], [6.43, 12.24, 43.64], [4.11, 12.29, 41.0], [7.38, 10.86, 40.65], [4.45, 11.84, 38.42], [7.03, 11.32, 38.07], [3.56, 13.19, 35.47], [6.15, 12.67, 35.12], [3.22, 13.64, 32.89], [6.48, 12.22, 32.54], [3.95, 12.56, 29.83], [7.44, 10.89, 29.73], [4.47, 12.22, 27.18], [6.77, 11.04, 27.32], [10.37, 17.12, 46.55], [3.67, 16.59, 46.18], [6.95, 0.06, 43.99], [4.02, 16.13, 43.64], [10.99, 16.18, 41.0], [4.97, 14.75, 40.65], [11.33, 15.73, 38.42], [4.63, 15.21, 38.07], [10.44, 17.08, 35.47], [3.74, 16.56, 35.12], [7.0, 0.03, 32.89], [4.08, 16.11, 32.54], [10.99, 16.27, 29.77], [4.81, 15.02, 29.63], [11.19, 15.9, 27.15], [4.36, 15.51, 26.58], [2.47, 7.39, 46.55], [5.05, 6.87, 46.18], [2.14, 7.83, 43.99], [5.39, 6.41, 43.64], [3.08, 6.46, 41.0], [6.34, 5.03, 40.65], [3.42, 6.01, 38.42], [6.0, 5.48, 38.07], [2.53, 7.35, 35.47], [5.11, 6.84, 35.12], [2.19, 7.81, 32.89], [5.45, 6.38, 32.54], [3.21, 6.63, 30.03], [6.39, 4.95, 29.72], [3.69, 6.18, 27.23], [6.18, 5.32, 27.19], [9.34, 11.28, 46.55], [2.64, 10.76, 46.18], [9.01, 11.72, 43.99], [2.99, 10.3, 43.64], [9.96, 10.35, 41.0], [3.94, 8.92, 40.65], [10.3, 9.89, 38.42], [3.6, 9.37, 38.07], [9.4, 11.24, 35.47], [2.71, 10.73, 35.12], [9.07, 11.7, 32.89], [3.05, 10.27, 32.54], [10.13, 10.49, 29.89], [4.07, 9.01, 29.82], [10.61, 9.96, 27.27], [4.05, 9.39, 26.85], [6.93, 15.17, 46.55], [9.52, 14.65, 46.18], [6.6, 15.61, 43.99], [9.86, 14.19, 43.64], [7.55, 14.23, 41.0], [10.81, 12.81, 40.65], [7.89, 13.78, 38.42], [10.47, 13.26, 38.07], [7.0, 15.13, 35.47], [9.58, 14.62, 35.12], [6.66, 15.59, 32.89], [9.92, 14.16, 32.54], [7.2, 14.46, 30.34], [10.73, 12.92, 29.43], [8.07, 13.01, 26.35], [10.59, 12.35, 26.25], [8.31, 5.45, 46.55], [1.61, 4.92, 46.18], [7.98, 5.89, 43.99], [1.96, 4.47, 43.64], [8.93, 4.51, 41.0], [2.91, 3.09, 40.65], [9.26, 4.06, 38.42], [2.56, 3.54, 38.07], [8.37, 5.41, 35.47], [1.68, 4.89, 35.12], [8.04, 5.86, 32.89], [2.02, 4.44, 32.54], [9.01, 4.46, 29.84], [2.83, 3.32, 29.62], [9.3, 4.39, 27.15], [2.72, 3.74, 27.13], [5.9, 9.34, 46.55], [8.48, 8.81, 46.18], [5.57, 9.78, 43.99], [8.83, 8.35, 43.64], [6.52, 8.4, 41.0], [9.78, 6.97, 40.65], [6.86, 7.95, 38.42], [9.44, 7.43, 38.07], [5.97, 9.3, 35.47], [8.55, 8.78, 35.12], [5.63, 9.75, 32.89], [8.89, 8.33, 32.54], [6.58, 8.4, 30.07], [9.91, 7.01, 29.61], [7.04, 7.7, 27.48], [9.53, 7.06, 27.09], [4.87, 3.5, 46.55], [7.45, 2.98, 46.18], [4.54, 3.95, 43.99], [7.8, 2.52, 43.64], [5.49, 2.57, 41.0], [8.75, 1.14, 40.65], [5.83, 2.12, 38.42], [8.41, 1.6, 38.07], [4.94, 3.47, 35.47], [7.52, 2.95, 35.12], [4.6, 3.92, 32.89], [7.86, 2.49, 32.54], [5.47, 2.53, 29.97], [8.54, 1.29, 29.7], [5.47, 2.09, 27.4], [7.97, 1.16, 26.31]], "largest_force_eV_per_A": 0.067}, "notes_on_the_results": {"warnings": ["The joined cell has rearranged, moving an atom of S in SnS by 1.3 Å, and another search could end elsewhere."]}, "run_times": ["structure search with the learned potential PET-MAD and D3 (344 atoms): 816 s on 16 vCPUs (AMD EPYC).", "r²SCAN+rVV10 potentials and edges of a bulk crystal in our DFT code (40 atoms): 15 s on 16 vCPUs (AMD EPYC).", "HSE06 band edges of a bulk crystal in our DFT code (40 atoms): 206 s on 60 vCPUs (AMD EPYC).", "r²SCAN+rVV10 potentials and edges of a bulk crystal in our DFT code (8 atoms): 8 s on 16 vCPUs (Intel Xeon).", "HSE06 band edges of a bulk crystal in our DFT code (8 atoms): 20 s on 16 vCPUs (Intel Xeon).", "r²SCAN+rVV10 relaxation of a slab in our DFT code, 5 runs (344 atoms): 5,961 to 10,315 s each on 60 vCPUs (Intel Xeon).", "r²SCAN+rVV10 single point of a slab in our DFT code, 2 runs (344 atoms): 2,443 to 3,371 s each on 60 vCPUs (Intel Xeon).", "r²SCAN+rVV10 relaxation of a slab in our DFT code, 2 runs (200 atoms): 1,131 to 2,043 s each on 16 vCPUs (AMD EPYC).", "r²SCAN+rVV10 single point of a slab in our DFT code, 2 runs (200 atoms): 564 to 809 s each on 16 vCPUs (Intel Xeon).", "r²SCAN+rVV10 relaxation of a slab in our DFT code (144 atoms): 384 s on 16 vCPUs (Intel Xeon).", "r²SCAN+rVV10 single point of a slab in our DFT code (144 atoms): 68 s on 16 vCPUs (AMD EPYC)."]}